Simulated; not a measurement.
{"material": "Fm-3m MgO(100) on F-43m ZnS(110)", "family": "junctions of semiconductors and insulators", "design": {"substrate": "ZnS", "film": "MgO", "fit": 1}, "method": "One abrupt interface between two stoichiometric slabs in vacuum, at 0 K, with the film strained to the substrate. Indices are on the axes of each space group's standard setting. Each crystal was relaxed beforehand in r²SCAN+rVV10 in VASP. The learned potential PET-MAD ranked its faces and endings, and with D3 chose the arrangement, and but for magnetic metals and some other magnets set the film's thinning and inner displacements and each slab's far face, which DFT holds as they are. r²SCAN+rVV10 in our DFT code (PAW, 480 eV, dipole correction) relaxed up to 6 Å on each side of the interface, and the same atoms of each slab alone, for up to three pairs of endings. The values are those of the pair with the highest work of separation less the cost of its two cuts, which is the potential's less what the bare slabs gain in DFT. Band edges are those of the unstrained bulk crystals in HSE06, plus any spin–orbit shift from r²SCAN in VASP, lined up by the atoms' potentials in each slab's middle, and followed to the interface along any field there.", "check_against_measurements": {"summary": "The valence offsets were compared with published measurements on 103 pairs, whatever face was measured, and the conduction offsets on 40, many of them derived from measured gaps. They were 0.91 and 0.93 eV off (root mean square). Half of the valence offsets were within 0.38 eV, but 19 missed by over 1 eV, and the worst by 3.9 eV. Sorted afterwards, those with a face that is said to be made neutral by a partly filled plane, or with a warning of a field, did no better than predicting no change, and those with a gap of over 6 eV were about 1.2 eV off. The work and the dipole are unchecked. About a fifth of the library was added after this comparison: most of its magnets, ordered alloys and semimetals, every crystal of over 24 atoms, and those with Pr, Nd or a noble gas.", "properties": {"valence offset": {"bar": "missed, with a mean error in a change of 0.92 eV, against a bar of 0.35 and 1.76 for predicting no change", "least_change_taken_as_resolved": "0.95 eV"}, "conduction offset": {"bar": "missed, with a mean error in a change of 0.70 eV, against a bar of 0.35 and 1.42 for predicting no change", "least_change_taken_as_resolved": "0.95 eV"}}}, "known_limit": "Our DFT code often warns that a k-mesh, which is shifted off Γ, lacks the crystal's symmetry. For 107 bulk crystals with that warning, the HSE06 gaps were within 0.1 eV of VASP's. Its effect on the slabs is untested.", "warnings": ["Nothing tests how far the two crystals would react in time, or whether this interface could be grown. Other faces, endings or oxygen contents can give very different values."], "substrate": {"formula": "ZnS", "space_group": "F-43m", "lattice_lengths_A": [5.37, 5.37, 5.37], "face": "(110)", "cells_in_the_ending": 1, "outer_planes_before_relaxing": "ZnS, ZnS at 1.9 Å", "on_the_relaxed_bare_face": "each element's outermost atom lies at a depth of 0.0 Å for S and 0.6 Å for Zn", "hse06_gap_eV": 3.4, "r2scan_rvv10_gap_without_spin_orbit_coupling_eV": 2.7, "spin_orbit_coupling_included": true, "bare_ionisation_energy_eV": 6.79, "bare_electron_affinity_eV": 3.39}, "film": {"formula": "MgO", "space_group": "Fm-3m", "lattice_lengths_A": [4.185, 4.185, 4.185], "face": "(100)", "cells_in_the_ending": 1, "outer_planes_before_relaxing": "MgO, MgO at 2.1 Å", "on_the_relaxed_bare_face": "each element's outermost atom lies at a depth of 0.0 Å for O and 0.0 Å for Mg", "note": "The lattice lengths are the unstrained crystal's, and the bare levels the strained film's.", "hse06_gap_eV": 6.69, "r2scan_rvv10_gap_without_spin_orbit_coupling_eV": 5.78, "spin_orbit_coupling_included": false, "bare_ionisation_energy_eV": 6.37, "bare_electron_affinity_eV": -0.33}, "fit": "9 cells of MgO(100) on 4 of ZnS(110), with [01-2] along [1-1-1], in 81.6 Å² and 242 atoms; the film is strained by +4.8% and −1.2% in the plane and −0.8% along its normal", "values": {"valence_offset_eV": 0.13, "conduction_offset_eV": 3.42, "work_of_separation_J_per_m2": 0.34, "shortest_distance_across_A": 2.79, "interface_dipole_eV": -0.29, "alignment": "between types I and II, as the two valence edges are nearly level"}, "standard_errors": {}, "definitions": {"valence_offset_eV": "The film's valence edge less the substrate's.", "conduction_offset_eV": "The film's conduction edge less the substrate's.", "work_of_separation_J_per_m2": "The energy to part the interface into two relaxed slabs, with the film still strained.", "shortest_distance_across_A": "The shortest distance between an atom of the substrate and one of the film.", "interface_dipole_eV": "How far joining raises the film's levels against the substrate's, from where a common vacuum level puts them."}, "search": ["the learned potential PET-MAD, with D3's dispersion, relaxed 32 placings, and has a work of separation of 0.54 J/m² for this one", "ZnS ends, before relaxing and in one cell of its face, in ZnS, ZnS at 1.9 Å", "MgO ends, before relaxing and in one cell of its face, in MgO, MgO at 2.1 Å"], "other_endings": [], "bonding": "shortest distance across 2.79 Å (Mg–S, the film's atom first); contacts within 1.17 times their covalent radii and 0.7 Å of both atoms' shortest: Mg–S 1.2 per nm² at 2.79 Å", "structure": {"cell_A": [[7.595, 5.37, 0.0], [-7.595, 5.37, 0.0], [0.0, 0.0, 50.4]], "symbols": "Zn S Zn S Zn S Zn S Zn S Zn S Zn S Zn S Zn S Zn S Zn S Zn S Zn S Zn S Zn S Zn S Zn S Zn S Zn S Zn S Zn S Zn S Zn S Zn S Zn S Zn S Zn S Zn S Zn S Zn S Zn S Zn S Zn S Zn S Zn S Zn S Zn S Zn S Zn S Zn S Mg O Mg O Mg O Mg O Mg O Mg O Mg O Mg O Mg O Mg O Mg O Mg O Mg O Mg O Mg O Mg O Mg O Mg O Mg O Mg O Mg O Mg O Mg O Mg O Mg O Mg O Mg O Mg O Mg O Mg O Mg O Mg O Mg O Mg O Mg O Mg O Mg O Mg O Mg O Mg O Mg O Mg O Mg O Mg O Mg O Mg O Mg O Mg O Mg O Mg O Mg O Mg O Mg O Mg O Mg O Mg O Mg O Mg O Mg O Mg O Mg O Mg O Mg O Mg O Mg O Mg O Mg O Mg O Mg O Mg O Mg O Mg O Mg O Mg O Mg O Mg O Mg O Mg O Mg O Mg O Mg O", "substrate_atoms": 80, "positions_from_the_learned_potential_A": [[-1.9, 8.44, 7.41], [-0.0, 9.49, 6.85], [-3.8, 5.37, 8.79], [-1.9, 6.71, 8.89], [-1.9, 8.07, 10.79], [3.8, 4.05, 10.74], [-0.0, 10.74, 12.66], [-1.9, 6.71, 12.66], [-1.9, 8.06, 14.56], [-0.0, 9.4, 14.56], [-3.8, 5.37, 16.46], [-1.9, 6.71, 16.46], [-1.9, 8.06, 18.36], [3.8, 4.03, 18.36], [-3.8, 5.37, 20.22], [-1.9, 6.72, 20.29], [-1.9, 8.05, 22.2], [3.8, 4.02, 22.13], [-3.8, 5.74, 23.64], [-1.89, 6.82, 24.17], [1.9, 3.07, 7.41], [3.8, 4.12, 6.85], [0.0, 10.74, 8.79], [-5.7, 6.71, 8.89], [1.9, 2.7, 10.79], [0.0, 4.05, 10.74], [3.8, 5.37, 12.66], [1.9, 1.34, 12.66], [1.9, 2.69, 14.56], [3.8, 4.03, 14.56], [0.0, 0.0, 16.46], [1.9, 1.34, 16.46], [1.9, 2.69, 18.36], [0.0, 4.03, 18.36], [-0.0, 0.01, 20.22], [1.9, 1.35, 20.29], [1.89, 2.69, 22.19], [-0.01, 4.02, 22.14], [0.01, 0.36, 23.64], [1.91, 1.46, 24.16], [1.9, 8.44, 7.41], [-3.8, 4.12, 6.85], [0.0, 5.37, 8.79], [1.9, 6.71, 8.89], [1.9, 8.07, 10.79], [0.0, 9.42, 10.74], [-3.8, 5.37, 12.66], [1.9, 6.71, 12.66], [1.9, 8.06, 14.56], [-3.8, 4.03, 14.56], [0.0, 5.37, 16.46], [1.9, 6.71, 16.46], [1.9, 8.06, 18.36], [0.0, 9.4, 18.36], [-0.0, 5.38, 20.21], [1.9, 6.73, 20.3], [1.89, 8.05, 22.21], [-0.0, 9.4, 22.16], [-0.02, 5.72, 23.63], [1.89, 6.77, 24.16], [-1.9, 3.07, 7.41], [-0.0, 4.12, 6.85], [3.8, 5.37, 8.79], [-1.9, 1.34, 8.89], [-1.9, 2.7, 10.79], [-3.8, 4.05, 10.74], [-0.0, 5.37, 12.66], [5.7, 6.71, 12.66], [-1.9, 2.69, 14.56], [-0.0, 4.03, 14.56], [3.8, 5.37, 16.46], [5.7, 6.71, 16.46], [-1.9, 2.69, 18.36], [-3.8, 4.03, 18.36], [3.79, 5.38, 20.21], [-1.9, 1.36, 20.29], [-1.91, 2.69, 22.2], [-3.81, 4.03, 22.16], [3.79, 5.71, 23.63], [-1.9, 1.42, 24.14], [4.05, 4.39, 43.53], [1.94, 4.09, 43.55], [1.94, 4.09, 41.47], [4.05, 4.39, 41.45], [-0.17, 3.79, 39.39], [1.94, 4.09, 39.38], [1.94, 4.09, 37.32], [2.36, 2.0, 37.32], [4.05, 4.39, 35.24], [1.94, 4.09, 35.24], [1.94, 4.09, 33.17], [1.52, 6.18, 33.17], [4.05, 4.39, 31.08], [1.94, 4.09, 31.11], [1.94, 4.09, 29.0], [4.05, 4.39, 29.05], [4.05, 4.38, 26.99], [1.94, 4.09, 26.93], [2.36, 2.0, 43.53], [0.25, 1.7, 43.55], [0.25, 1.7, 41.47], [2.36, 2.0, 41.45], [-1.86, 1.41, 39.39], [0.25, 1.7, 39.38], [0.25, 1.7, 37.32], [-6.92, 4.99, 37.32], [2.36, 2.0, 35.24], [0.25, 1.7, 35.24], [0.25, 1.7, 33.17], [-0.17, 3.79, 33.17], [2.36, 2.0, 31.08], [0.25, 1.7, 31.11], [0.25, 1.7, 29.01], [2.36, 2.0, 29.04], [2.35, 2.0, 26.88], [0.24, 1.7, 26.97], [-6.92, 4.99, 43.53], [6.16, 4.69, 43.55], [6.16, 4.69, 41.47], [-6.92, 4.98, 41.45], [4.05, 4.39, 39.39], [6.16, 4.69, 39.38], [6.16, 4.69, 37.32], [-1.01, 7.97, 37.32], [-6.92, 4.99, 35.24], [6.16, 4.69, 35.24], [6.16, 4.69, 33.17], [-1.86, 1.41, 33.17], [-6.92, 4.98, 31.08], [6.16, 4.69, 31.11], [6.16, 4.69, 29.0], [-6.92, 4.98, 29.05], [-6.91, 4.98, 26.99], [6.17, 4.67, 26.93], [1.52, 6.18, 43.53], [-0.59, 5.88, 43.55], [-0.59, 5.88, 41.47], [1.52, 6.18, 41.45], [-2.7, 5.58, 39.39], [-0.59, 5.88, 39.38], [-0.59, 5.88, 37.32], [-0.17, 3.79, 37.32], [1.52, 6.18, 35.24], [-0.59, 5.88, 35.24], [-0.59, 5.88, 33.17], [-1.01, 7.97, 33.17], [1.52, 6.18, 31.08], [-0.59, 5.88, 31.11], [-0.58, 5.89, 29.01], [1.52, 6.18, 29.04], [1.53, 6.19, 26.9], [-0.57, 5.86, 26.94], [-0.17, 3.79, 43.53], [-2.28, 3.49, 43.55], [-2.28, 3.49, 41.47], [-0.17, 3.79, 41.45], [-4.39, 3.2, 39.39], [-2.28, 3.49, 39.38], [-2.28, 3.49, 37.32], [-1.86, 1.41, 37.32], [-0.17, 3.79, 35.24], [-2.28, 3.49, 35.24], [-2.28, 3.49, 33.17], [-2.7, 5.58, 33.17], [-0.17, 3.79, 31.08], [-2.28, 3.49, 31.11], [-2.28, 3.49, 29.01], [-0.17, 3.79, 29.05], [-0.17, 3.78, 26.98], [-2.28, 3.52, 26.95], [-1.85, 1.4, 43.53], [3.63, 6.48, 43.55], [3.63, 6.48, 41.47], [-1.86, 1.4, 41.45], [1.52, 6.18, 39.39], [3.63, 6.48, 39.38], [3.63, 6.48, 37.32], [4.05, 4.39, 37.32], [-1.86, 1.41, 35.24], [3.63, 6.48, 35.24], [3.63, 6.48, 33.17], [-4.39, 3.2, 33.17], [-1.86, 1.4, 31.08], [3.63, 6.48, 31.11], [3.63, 6.48, 29.01], [-1.86, 1.4, 29.04], [-1.86, 1.41, 26.88], [3.64, 6.47, 26.96], [-1.01, 7.97, 43.53], [-3.12, 7.67, 43.55], [-3.12, 7.67, 41.47], [-1.01, 7.97, 41.45], [2.36, 2.0, 39.39], [-3.12, 7.67, 39.38], [-3.12, 7.67, 37.32], [-2.7, 5.58, 37.32], [-1.01, 7.97, 35.24], [-3.12, 7.67, 35.24], [-3.12, 7.67, 33.17], [4.05, 4.39, 33.17], [-1.01, 7.97, 31.08], [-3.12, 7.67, 31.11], [-3.13, 7.67, 29.01], [-1.02, 7.97, 29.04], [-1.03, 7.97, 26.91], [-3.14, 7.68, 26.98], [-2.7, 5.58, 43.53], [-4.81, 5.28, 43.55], [-4.81, 5.28, 41.47], [-2.7, 5.58, 41.45], [-6.92, 4.99, 39.39], [-4.81, 5.28, 39.38], [-4.81, 5.28, 37.32], [-4.39, 3.2, 37.32], [-2.7, 5.58, 35.24], [-4.81, 5.28, 35.24], [-4.81, 5.28, 33.17], [2.36, 2.0, 33.17], [-2.7, 5.58, 31.08], [-4.81, 5.28, 31.11], [-4.8, 5.29, 29.01], [-2.69, 5.58, 29.04], [-2.68, 5.59, 26.96], [-4.79, 5.26, 26.94], [-4.39, 3.2, 43.53], [1.1, 8.27, 43.55], [1.1, 8.27, 41.47], [-4.39, 3.19, 41.45], [-1.01, 7.97, 39.39], [1.1, 8.27, 39.38], [1.1, 8.27, 37.32], [1.52, 6.18, 37.32], [-4.39, 3.2, 35.24], [1.1, 8.27, 35.24], [1.1, 8.27, 33.17], [-6.92, 4.99, 33.17], [-4.39, 3.2, 31.08], [1.1, 8.26, 31.11], [1.09, 8.26, 29.01], [-4.39, 3.2, 29.04], [-4.39, 3.19, 26.96], [1.08, 8.29, 26.96]], "relaxed_positions_A": [[-1.9, 8.44, 7.41], [-0.0, 9.49, 6.85], [-3.8, 5.37, 8.79], [-1.9, 6.71, 8.89], [-1.9, 8.07, 10.79], [3.8, 4.05, 10.74], [0.0, 10.74, 12.66], [-1.9, 6.71, 12.66], [-1.9, 8.06, 14.56], [0.0, 9.4, 14.56], [-3.8, 5.37, 16.46], [-1.9, 6.71, 16.46], [-1.9, 8.06, 18.36], [3.8, 4.03, 18.36], [-3.82, 5.38, 20.25], [-1.92, 6.72, 20.26], [-1.94, 8.05, 22.19], [3.76, 4.04, 22.14], [-3.87, 5.69, 23.73], [-1.96, 6.83, 24.13], [1.9, 3.07, 7.41], [3.8, 4.12, 6.85], [0.0, 10.74, 8.79], [-5.7, 6.71, 8.89], [1.9, 2.7, 10.79], [0.0, 4.05, 10.74], [3.8, 5.37, 12.66], [1.9, 1.34, 12.66], [1.9, 2.69, 14.56], [3.8, 4.03, 14.56], [0.0, 0.0, 16.46], [1.9, 1.34, 16.46], [1.9, 2.69, 18.36], [0.0, 4.03, 18.36], [-0.02, 0.02, 20.24], [1.88, 1.36, 20.27], [1.86, 2.71, 22.2], [-0.03, 4.05, 22.18], [-0.05, 0.33, 23.67], [1.84, 1.46, 24.13], [1.9, 8.44, 7.41], [-3.8, 4.12, 6.85], [0.0, 5.37, 8.79], [1.9, 6.71, 8.89], [1.9, 8.07, 10.79], [0.0, 9.42, 10.74], [-3.8, 5.37, 12.66], [1.9, 6.71, 12.66], [1.9, 8.06, 14.56], [-3.8, 4.03, 14.56], [0.0, 5.37, 16.46], [1.9, 6.71, 16.46], [1.9, 8.06, 18.36], [0.0, 9.4, 18.36], [-0.02, 5.38, 20.25], [1.88, 6.73, 20.26], [1.86, 8.06, 22.2], [-0.04, 9.4, 22.14], [-0.07, 5.7, 23.78], [1.86, 6.81, 24.13], [-1.9, 3.07, 7.41], [-0.0, 4.12, 6.85], [3.8, 5.37, 8.79], [-1.9, 1.34, 8.89], [-1.9, 2.7, 10.79], [-3.8, 4.05, 10.74], [0.0, 5.37, 12.66], [5.7, 6.71, 12.66], [-1.9, 2.69, 14.56], [0.0, 4.03, 14.56], [3.8, 5.37, 16.46], [5.7, 6.71, 16.46], [-1.9, 2.69, 18.36], [-3.8, 4.03, 18.36], [3.78, 5.39, 20.24], [-1.91, 1.37, 20.27], [-1.93, 2.71, 22.21], [-3.84, 4.03, 22.16], [3.75, 5.71, 23.69], [-1.94, 1.43, 24.13], [4.08, 4.37, 43.54], [1.97, 4.07, 43.56], [1.97, 4.07, 41.48], [4.07, 4.37, 41.46], [-0.15, 3.77, 39.4], [1.96, 4.07, 39.39], [1.97, 4.07, 37.32], [2.39, 1.98, 37.32], [4.08, 4.37, 35.25], [1.97, 4.07, 35.25], [1.97, 4.07, 33.17], [1.54, 6.16, 33.17], [4.07, 4.37, 31.1], [1.96, 4.07, 31.09], [1.96, 4.07, 29.01], [4.08, 4.37, 29.03], [4.08, 4.35, 27.0], [1.97, 4.08, 26.9], [2.39, 1.98, 43.54], [0.28, 1.69, 43.56], [0.28, 1.69, 41.48], [2.39, 1.98, 41.46], [-1.83, 1.39, 39.4], [0.28, 1.69, 39.39], [0.28, 1.69, 37.32], [-6.9, 4.97, 37.32], [2.39, 1.98, 35.25], [0.28, 1.69, 35.25], [0.28, 1.69, 33.17], [-0.14, 3.77, 33.17], [2.38, 1.98, 31.1], [0.28, 1.69, 31.1], [0.27, 1.68, 29.02], [2.38, 1.98, 29.01], [2.38, 1.99, 26.91], [0.27, 1.68, 26.95], [-6.89, 4.97, 43.54], [6.19, 4.67, 43.56], [6.19, 4.67, 41.48], [-6.9, 4.97, 41.46], [4.07, 4.37, 39.4], [6.18, 4.67, 39.39], [6.18, 4.67, 37.32], [-0.99, 7.95, 37.32], [-6.9, 4.97, 35.25], [6.18, 4.67, 35.25], [6.18, 4.67, 33.17], [-1.83, 1.39, 33.17], [-6.9, 4.97, 31.1], [6.19, 4.67, 31.09], [6.19, 4.67, 29.01], [-6.89, 4.97, 29.03], [-6.89, 4.96, 26.99], [6.19, 4.66, 26.89], [1.54, 6.16, 43.54], [-0.57, 5.86, 43.56], [-0.57, 5.86, 41.48], [1.54, 6.16, 41.46], [-2.68, 5.56, 39.4], [-0.57, 5.86, 39.39], [-0.57, 5.86, 37.32], [-0.14, 3.77, 37.32], [1.54, 6.16, 35.25], [-0.57, 5.86, 35.25], [-0.57, 5.86, 33.17], [-0.99, 7.95, 33.17], [1.54, 6.16, 31.1], [-0.57, 5.86, 31.1], [-0.56, 5.86, 29.01], [1.54, 6.16, 29.01], [1.56, 6.17, 26.94], [-0.54, 5.84, 26.88], [-0.14, 3.77, 43.54], [-2.25, 3.48, 43.56], [-2.25, 3.48, 41.48], [-0.15, 3.77, 41.46], [-4.37, 3.18, 39.4], [-2.26, 3.48, 39.39], [-2.25, 3.48, 37.32], [-1.83, 1.39, 37.32], [-0.14, 3.77, 35.25], [-2.25, 3.48, 35.25], [-2.25, 3.48, 33.17], [-2.68, 5.56, 33.17], [-0.15, 3.78, 31.1], [-2.25, 3.48, 31.1], [-2.26, 3.47, 29.02], [-0.14, 3.78, 29.02], [-0.14, 3.76, 26.98], [-2.26, 3.5, 26.92], [-1.83, 1.39, 43.54], [3.65, 6.46, 43.56], [3.65, 6.46, 41.48], [-1.83, 1.39, 41.46], [1.54, 6.16, 39.4], [3.65, 6.46, 39.39], [3.65, 6.46, 37.32], [4.08, 4.37, 37.32], [-1.83, 1.39, 35.25], [3.65, 6.46, 35.25], [3.65, 6.46, 33.17], [-4.36, 3.18, 33.17], [-1.83, 1.39, 31.1], [3.65, 6.46, 31.1], [3.66, 6.46, 29.02], [-1.84, 1.39, 29.02], [-1.83, 1.4, 26.92], [3.66, 6.44, 26.92], [-0.99, 7.95, 43.54], [-3.1, 7.65, 43.56], [-3.1, 7.65, 41.48], [-0.99, 7.95, 41.46], [2.39, 1.98, 39.4], [-3.1, 7.65, 39.39], [-3.1, 7.65, 37.32], [-2.68, 5.56, 37.32], [-0.99, 7.95, 35.25], [-3.1, 7.65, 35.25], [-3.1, 7.65, 33.17], [4.08, 4.37, 33.17], [-0.99, 7.95, 31.1], [-3.1, 7.65, 31.1], [-3.1, 7.65, 29.02], [-0.99, 7.95, 29.01], [-1.0, 7.96, 26.93], [-3.11, 7.66, 26.96], [-2.68, 5.56, 43.54], [-4.79, 5.27, 43.56], [-4.79, 5.27, 41.48], [-2.68, 5.56, 41.46], [-6.9, 4.97, 39.4], [-4.79, 5.27, 39.39], [-4.79, 5.27, 37.32], [-4.36, 3.18, 37.32], [-2.68, 5.56, 35.25], [-4.79, 5.27, 35.25], [-4.79, 5.27, 33.17], [2.39, 1.98, 33.17], [-2.67, 5.56, 31.1], [-4.78, 5.27, 31.09], [-4.78, 5.27, 29.02], [-2.67, 5.56, 29.02], [-2.67, 5.57, 26.97], [-4.76, 5.25, 26.88], [-4.36, 3.18, 43.54], [1.12, 8.25, 43.56], [1.12, 8.25, 41.48], [-4.37, 3.18, 41.46], [-0.99, 7.95, 39.4], [1.12, 8.25, 39.39], [1.12, 8.25, 37.32], [1.54, 6.16, 37.32], [-4.36, 3.18, 35.25], [1.12, 8.25, 35.25], [1.12, 8.25, 33.17], [-6.9, 4.97, 33.17], [-4.36, 3.18, 31.1], [1.12, 8.25, 31.1], [1.12, 8.25, 29.02], [-4.36, 3.18, 29.02], [-4.36, 3.17, 26.96], [1.11, 8.27, 26.95]], "largest_force_eV_per_A": 0.042}, "run_times": ["structure search with the learned potential PET-MAD and D3 (242 atoms): 352 s on 16 vCPUs (AMD EPYC).", "r²SCAN+rVV10 potentials and edges of a bulk crystal in our DFT code, 2 runs (2 atoms): 4 to 6 s each on 16 vCPUs (AMD EPYC, Intel Xeon).", "HSE06 band edges of a bulk crystal in our DFT code, 2 runs (2 atoms): 4 to 9 s each on 16 vCPUs (AMD EPYC, Intel Xeon).", "r²SCAN+rVV10 relaxation of a slab in our DFT code, 3 runs (80 to 242 atoms): 25 to 1,143 s each on 16 vCPUs (AMD EPYC, Intel Xeon).", "r²SCAN+rVV10 single point of a slab in our DFT code (242 atoms): 526 s on 60 vCPUs (AMD EPYC).", "r²SCAN+rVV10 single point of a slab in our DFT code, 2 runs (80 to 162 atoms): 65 to 138 s each on 16 vCPUs (AMD EPYC)."]}